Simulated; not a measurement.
{"formula": "CeNiRuGe2", "space_group": "P4/nmm", "property": "Bader charges", "method": {"name": "r²SCAN, with Bader's analysis of the density", "program": "our DFT code", "known_error": "In our tests on over 100 crystals, our DFT code's and VASP's mean charges of an element differed by 0.01 e in the median, and by about 0.3 e at most, in perchlorates, where our DFT code's match a calculation with all the electrons."}, "notes": ["Sites are numbered by element in the order of the structure's list, and are given only where an element's atoms differ by 0.05 e or more.", "A Bader charge is not an oxidation state: in a salt it's usually smaller, and in an alloy it also counts how the atoms share the space.", "Our own script averages the atoms' charges, and gives any maximum of the density on a bond between two like atoms of a non-metal or metalloid to those atoms.", "Electrons between the atoms, as in an electride, count as an atom's unless the density has a maximum there.", "The remaining notes are on the crystal's structure and ground state.", "r²SCAN leaves the 4f electron of trivalent Ce at the Fermi level, which can make an insulator a metal. A partly filled 4f shell has several states in r²SCAN, and a calculation can end in one that is up to 0.1 eV per atom above the lowest.", "r²SCAN can give a metal moments that are too large, or that the real one lacks, and can choose the wrong order."], "structure": {"origin_choice": 2, "cell": {"a": 4.255, "c": 9.467}, "sites": [["Ce", "2c", 0.25, 0.25, 0.25], ["Ni", "2c", 0.25, 0.25, 0.6173], ["Ru", "2a", 0.75, 0.25, 0], ["Ge", "2b", 0.75, 0.25, 0.5], ["Ge", "2c", 0.25, 0.25, 0.8692]], "relaxed_in": "r²SCAN", "starting_structure": "a guess, made by putting other elements into another crystal's structure, and relaxing or resizing it with learned potentials"}, "values": {"mean_charges_e": {"Ce": 1.56, "Ni": -0.5, "Ru": -0.61, "Ge": -0.22}, "charges_of_unlike_sites_e": {"Ge1": -0.26, "Ge2": -0.18}, "mean_basin_volumes_Å3": {"Ce": 19.5, "Ni": 14.6, "Ru": 18.2, "Ge": 16.7}}, "ground_state": {"method": "r²SCAN", "program": "our DFT code", "energy_above_hull_meV_per_atom": 2, "magnetic_order": "antiferromagnetic"}, "run_times": {"this_property": ["Our DFT code, r²SCAN single point with Bader charges (20 atoms, 256 k-points, spin-polarised): 1.7 min on 16 vCPUs (Intel Xeon)."]}}